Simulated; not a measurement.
{"property": "how strain changes a point defect's energies", "host": "monoclinic ZrO2", "formula": "ZrO2", "defect": "Bi on a site of Zr", "symbol": "Bi_Zr", "method": "Plane-wave PAW DFT, in a supercell of 144 sites with one k-point away from Γ, Gaussian smearing of 0.01 eV and no symmetry, at 0 K and without vibrations, dispersion or spin–orbit coupling. Each charge starts from its own lowest site, structure and spin, which a search of many sites, rebonded shapes and random moves had found in r²SCAN and HSE06, without strain. HSE06 relaxed the atoms to 0.005 eV/Å without strain, and to 0.01 at each strain of the series. DD-r²SCAN and r²SCAN each moved the atoms again, without strain. Each method has its own lattice and elastic constants, and its cutoff's middle is 510 eV in HSE06, 570 eV in DD-r²SCAN and 570 eV in r²SCAN. DD-r²SCAN is a dielectric-dependent global hybrid on r²SCAN, whose 20.6% of exact exchange is the inverse of r²SCAN's optical permittivity. Each relaxed cell was searched for lower electronic states. A strained one starts from the unstrained structure and magnetic order, so another form may come lower under strain. Dipoles come from the stress less the perfect supercell's, averaged over the defect's own symmetry. Charged formation energies have Kumagai and Oba's correction, with r²SCAN's static permittivity and its slope in the strain. Their dipoles take the band edge's own slope, in place of the program's estimated offset.", "known_error": "Against measurements, and as a share of their mean size, HSE06 missed the volumes of 12 dopants in Si, Ge, GaAs and diamond by 20% on average, the pressure shifts of 16 levels in Si, Ge, GaAs and InP by 19%, and the traceless dipoles of 6 defects in Si and diamond by 26%, with every clear sign right. Most of those levels' shifts are largely the band's own. No other host was checked, and so no oxide or nitride.", "definitions": "Strain and stress are positive in tension. The conventional cell's a lies along x and its b in the plane of x and y, and tensors are listed as xx, yy, zz, yz, xz and xy. The elastic dipole is minus the formation energy's slope in the strain, with the atoms' chemical potentials fixed. The relaxation volume is that energy's slope in the pressure, where 1 Å³ is 6.24 meV/GPa. It's the crystal's change of volume at a fixed number of sites. An atom's listed neighbours are only its nearest, and may leave out bonds that are over about a tenth longer. A charged defect's values depend on where its electrons go, and have the Fermi level tied to the valence band's top unless they name the conduction band. Where a strain splits either edge, dipoles and slopes take its mean, while the series takes the highest valence state and the lowest conduction one. Under biaxial strain the crystal is a film on the named plane with a free face, and under uniaxial stress a bar along the named direction with free sides, both by linear elasticity. The values hold only for the printed form and its copies under the host's symmetry. Any form on an unlike site or along an unlike bond wasn't strained, though it can lie close in energy and have slopes of the other sign.", "notes": [], "host_crystal": {"space_group": "P2_1/c", "a_b_c_Å": {"HSE06": [5.15, 5.197, 5.323], "DD-r²SCAN": [5.135, 5.199, 5.305], "r²SCAN": [5.153, 5.225, 5.33]}, "β_in_HSE06_degrees": 99.6, "volume_per_atom_Å3": {"HSE06": 11.71, "DD-r²SCAN": 11.65, "r²SCAN": 11.8}, "bulk_modulus_GPa": {"HSE06": 203, "DD-r²SCAN": 185, "r²SCAN": 176}, "elastic_constants_in_HSE06_GPa": {"C11": 344, "C12": 177, "C13": 107, "C15": 45, "C22": 393, "C23": 170, "C25": -6, "C33": 293, "C35": 1, "C44": 87, "C46": -10, "C55": 92, "C66": 130}, "band_gap_eV": {"HSE06": 5.3, "DD-r²SCAN": 6.02, "r²SCAN": 4.15}, "gap_under_pressure_meV_per_GPa": {"HSE06": -3.6, "DD-r²SCAN": 1.9, "r²SCAN": 0.8}, "dipole_to_add_per_unit_charge_for_the_conduction_band_in_HSE06_eV": [0.1, 3.7, -3.5, 0.0, -2.1, 0.0]}, "states": [{"charge": 1, "net_spin_μB": 0, "structure_in_HSE06": {"point_group_within_0.1_Å": "1", "in_words": "One Bi has 7 O at 2.06 to 2.33 Å, and lies on a site of Zr, which in the perfect crystal has 7 neighbours at a mean 2.15 Å.", "nearest_atoms_Å": ["Bi 0.00 0.00 0.00", "O -1.73 1.08 -0.28", "O -1.17 -1.51 0.78", "O 0.68 1.42 1.42", "O -0.76 -0.70 -1.86", "O 1.56 -1.13 -0.92", "O 1.10 1.52 -1.18", "O 1.15 -1.09 1.71"]}, "Bader_charges_and_volumes_in_HSE06": "Bi +2.73 e and 11.8 Å³; the perfect host's O -1.36 e and 12.7 Å³; the perfect host's Zr +2.73 e and 9.8 Å³", "elastic_dipole_eV": {"HSE06": [1.2, 3.8, 6.7, -0.2, 1.8, -1.4], "DD-r²SCAN": [-0.3, 3.6, 4.1, -0.2, 2.1, -1.4], "r²SCAN": [0.9, 5.2, 4.6, 0.0, 2.0, -1.1]}, "relaxation_volume_Å3": {"HSE06": 3.0, "DD-r²SCAN": 1.4, "r²SCAN": 2.2}, "relaxation_volume_with_the_Fermi_level_at_the_conduction_band_Å3": {"HSE06": 2.4, "DD-r²SCAN": 1.7, "r²SCAN": 2.4}, "slopes_of_the_formation_energy": {"meV_per_%_of_biaxial_strain": {"(0 0 1)": {"HSE06": 21, "DD-r²SCAN": 16, "r²SCAN": -7}}, "meV_per_%_of_strain_under_uniaxial_stress": {"[1 0 0]": {"HSE06": 22, "DD-r²SCAN": 32, "r²SCAN": 26}}}}, {"charge": -1, "net_spin_μB": 0, "structure_in_HSE06": {"point_group_within_0.1_Å": "1", "in_words": "One Bi has 7 O at 2.17 to 2.49 Å, and lies on a site of Zr, which in the perfect crystal has 7 neighbours at a mean 2.15 Å.", "nearest_atoms_Å": ["Bi 0.00 0.00 0.00", "O 1.84 1.09 0.34", "O 1.17 -1.66 -0.79", "O 0.74 -0.73 2.00", "O -0.84 1.58 -1.57", "O -1.76 -1.24 1.08", "O -1.29 1.63 1.26", "O -1.28 -1.18 -1.79"]}, "Bader_charges_and_volumes_in_HSE06": "Bi +2.07 e and 15.4 Å³", "elastic_dipole_eV": {"HSE06": [17.9, 15.5, 11.4, 0.3, 1.5, -1.1], "DD-r²SCAN": [18.0, 15.7, 11.5, 0.4, 1.7, -1.1], "r²SCAN": [17.2, 15.0, 10.9, 0.3, 1.7, -1.0]}, "relaxation_volume_Å3": {"HSE06": 11.3, "DD-r²SCAN": 12.0, "r²SCAN": 12.0}, "relaxation_volume_with_the_Fermi_level_at_the_conduction_band_Å3": {"HSE06": 11.8, "DD-r²SCAN": 11.7, "r²SCAN": 11.9}, "slopes_of_the_formation_energy": {"meV_per_%_of_biaxial_strain": {"(0 0 1)": {"HSE06": -220, "DD-r²SCAN": -215, "r²SCAN": -206}}, "meV_per_%_of_strain_under_uniaxial_stress": {"[1 0 0]": {"HSE06": -94, "DD-r²SCAN": -98, "r²SCAN": -93}}}}], "levels": [{"transition": "(+1/-1)", "above_the_valence_band_eV": {"HSE06": 2.02, "DD-r²SCAN": 2.44, "r²SCAN": 1.34}, "growth_of_its_distance_from_the_valence_band_meV_per_GPa": {"HSE06": 26, "DD-r²SCAN": 33, "r²SCAN": 30}, "growth_of_its_distance_from_the_conduction_band_meV_per_GPa": {"HSE06": -29, "DD-r²SCAN": -31, "r²SCAN": -30}}], "agreement_of_the_methods": "Each of the defect's volumes and slopes has 3 methods. Of the 10 that aren't close to zero, they differ on the sign of 1 (the biaxial slope for the charge +1 on (0 0 1)), and their range is a median 14% of the largest size. They agree on the order of the charges' volumes. With r²SCAN in a supercell of 288 sites with its own shape and k-point, the relaxation volume of the charge +1 is 2.2 Å³ against 2.2, which differs by 1% of the host's volume per atom. Its dipole's components change by up to 0.1 eV and its principal values by 0.0, of at most 5.8. With r²SCAN in a supercell of 288 sites with its own shape and k-point, the relaxation volume of the charge -1 is 12.1 Å³ against 12.0, which differs by 1% of the host's volume per atom. Its dipole's components change by up to 0.1 eV and its principal values by 0.1, of at most 17.9.", "series_in_HSE06": {"hydrostatic_pressure": {"volume_change_%": [-1.5, 0.0, 1.5], "pressure_GPa": [2.91, 0.0, -3.05], "band_gap_eV": [5.294, 5.296, 5.311], "charge_+1": {"change_in_formation_energy_meV": [40, 0, -65], "the_same_at_the_conduction_band_meV": [38, 0, -50], "mean_distance_from_Bi_to_its_6_nearest_O_Å": [2.114, 2.12, 2.127]}, "charge_-1": {"change_in_formation_energy_meV": [215, 0, -212], "mean_distance_from_Bi_to_its_5_nearest_O_Å": [2.273, 2.279, 2.288]}, "(+1/-1)_above_the_valence_band_eV": [2.112, 2.024, 1.951]}, "biaxial_strain_on_(0 0 1)": {"strain_%": [-2.0, -1.0, 0.0, 1.0, 2.0], "stress_GPa": [-8.19, -4.09, 0.0, 3.97, 7.74], "volume_change_per_unit_strain": 1.05, "band_gap_eV": [5.553, 5.396, 5.296, 5.226, 5.17], "rise_of_the_valence_top_beyond_its_mean_slope_meV": [-42, -12, 0, -10, -36], "charge_+1": {"change_in_formation_energy_meV": [-100, -34, 0, 6, -9], "the_same_at_the_conduction_band_meV": [156, 66, 0, -65, -135], "mean_distance_from_Bi_to_its_6_nearest_O_Å": [2.097, 2.108, 2.12, 2.132, 2.145]}, "charge_-1": {"change_in_formation_energy_meV": [444, 228, 0, -214, -413], "mean_distance_from_Bi_to_its_5_nearest_O_Å": [2.259, 2.268, 2.279, 2.289, 2.299]}, "(+1/-1)_above_the_valence_band_eV": [2.297, 2.155, 2.024, 1.915, 1.822]}, "uniaxial_stress_along_[1 0 0]": {"strain_%": [-1.0, 0.0, 1.0], "stress_GPa": [-2.3, 0.0, 2.43], "volume_change_per_unit_strain": 0.47, "band_gap_eV": [5.296, 5.296, 5.285], "charge_+1": {"change_in_formation_energy_meV": [-25, 0, 20], "the_same_at_the_conduction_band_meV": [-25, 0, 9], "mean_distance_from_Bi_to_its_6_nearest_O_Å": [2.119, 2.12, 2.122]}, "charge_-1": {"change_in_formation_energy_meV": [92, 0, -97], "mean_distance_from_Bi_to_its_5_nearest_O_Å": [2.277, 2.279, 2.281]}, "(+1/-1)_above_the_valence_band_eV": [2.083, 2.024, 1.966]}}, "run_times": ["HSE06 relaxation and search for lower states of the perfect supercell, in the DFT code (144 atoms): 37 s on one H200.", "HSE06 relaxation and search for lower states, in the DFT code, 2 runs (144 atoms): 33 to 34 s each on one H100.", "HSE06 relaxations and searches for lower states under strain of the perfect supercell, in the DFT code, 2 runs (144 atoms): 54 to 107 s each on one H100.", "HSE06 relaxations and searches for lower states under strain of the perfect supercell, in the DFT code (144 atoms): 51 s on one H200.", "HSE06 relaxations and searches for lower states under strain, in the DFT code, 2 runs (144 atoms): 212 to 354 s each on one H100.", "DD-r²SCAN relaxation and search for lower states of the perfect supercell, in the DFT code (144 atoms): 49 s on one H200.", "DD-r²SCAN relaxation and search for lower states, in the DFT code, 2 runs (144 atoms): 47 to 80 s each on one H100.", "r²SCAN relaxation and search for lower states of the perfect supercell, in the DFT code (144 atoms): 147 s on 8 vCPUs (AMD EPYC).", "r²SCAN relaxation and search for lower states, in the DFT code, 2 runs (144 atoms): 629 to 979 s each on 8 vCPUs (Intel Xeon).", "r²SCAN relaxation and search for lower states of the perfect supercell, in the DFT code (288 atoms): 646 s on 32 vCPUs (Intel Xeon).", "r²SCAN relaxation and search for lower states, in the DFT code, 2 runs (288 atoms): 544 to 560 s each on 32 vCPUs (Intel Xeon)."]}